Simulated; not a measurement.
{"property": "nucleation of a metal on a surface: a small cluster, flat against heaped", "metal": "Au", "atoms": 3, "substrate": "W(110)", "series": ["Au clusters on W(110), by the number of atoms", "Clusters of 3 atoms on W(110), by the metal", "Clusters of 3 Au atoms, by the substrate"], "slab": "The slab was cut from the bulk crystal, and its lowest 48 atoms are held. Its cell has 96 atoms.", "method": "Plane-wave PAW DFT, with a dipole correction, a 3×3 k-mesh and 0.15 eV of Gaussian smearing, from which the energies are extrapolated to none. r²SCAN+rVV10 (cutoff 450 eV) chose the structures. RPBE (420 eV) and PBEsol (420 eV) relaxed those again wherever they give a value, with no wider search. Each of these has its own lattice constant. In the DFT code each final energy had a search for lower electronic states with collinear spins, which doesn't try every magnetic order. There is no spin–orbit, zero-point or thermal term, and no vibrations were calculated. The free atom is in each method's lowest state, which needn't be the real atom's.", "search": "The learned potentials PET-MAD-S v1.6.0 and PET-OMat-S v1.0.0 (with D3) relaxed 200 random, grown and altered starts, and any that split or came within 4.3 Å of its periodic image was dropped. r²SCAN+rVV10 at 450 eV on a 2×2 k-mesh shifted off Γ began to relax 14 of their low structures, and went on with 8, of which 4 had the full settings. A potential also chose some of the relaxations' steps, but every structure here ends on DFT's own forces (at most 0.06 eV/Å, or 0.08 in the other relaxed methods).", "definitions": "A cluster is heaped if an atom sits on top of others, or stands over 1.2 Å above one and clearly further from the slab, so an upright one counts. Any other is called flat, and can be tilted, puckered or even three-dimensional. Either may be a saddle. One under which a bond of the slab has parted counts apart, as reacted. Reactions, alloying and defects weren't searched for. But for their difference, the energies are of the lower of flat and heaped, and a positive binding is a gain.", "known_errors": "This method missed our own marks against measurements. In r²SCAN+rVV10, dimers' binding on metals had a median error of 47% (0.09 eV; always guessing the measured median gives 34%), too strong in 6 of 14, with the right sign in 10 of 11 changes over 0.1 eV. Lone atoms' binding, nearly all on metals, had a median error of 26% (0.53 eV; always guessing the measured median gives 15%), too strong in 21 of 26, with the right sign in 48 of 62 changes over 0.1 eV. Whether the flat cluster of six is the lower gave the observed wetting in 50 of 59 pairs, and wrongly said 'wets' in 9 and 'does not wet' in 0, while guessing that metals alone are wetted gets 50. No nitride, silica or passivated face was among these. A search of twice the effort from another seed, on 25 random pairs of this sort, ended over 0.1 eV lower for 8 of 129 structures and as much higher for 1 (by at most 1.2 eV, or 11% of that one's binding against free atoms). It found 6 forms that the first hadn't, and missed 3. With a denser mesh (and a metal one layer thicker) or a wider sheet, the binding per atom of 12 clusters of four against free atoms moved by at most 0.09 eV (2%). Heaped less flat moved by at most 0.11 eV (10% of its mean size), but for one case whose new search missed the lowest heap, by 2.0 eV.", "energies_eV": {"heaped less flat, for the whole cluster (positive if flat is lower)": {"r²SCAN+rVV10": 1.22, "RPBE": 0.81, "PBEsol": 1.21}, "binding per atom, against lone adatoms": {"r²SCAN+rVV10": 0.03, "RPBE": -0.06, "PBEsol": 0.05}, "binding of the last atom, against a lone adatom": {"r²SCAN+rVV10": 0.03, "RPBE": -0.16, "PBEsol": 0.08}, "energy per atom over the bulk metal": {"r²SCAN+rVV10": -0.42, "RPBE": -0.66, "PBEsol": -0.44}, "binding per atom, against free atoms": {"r²SCAN+rVV10": 4.24, "RPBE": 3.12, "PBEsol": 4.17}}, "agreement_on_the_sign": {"heaped less flat, for the whole cluster (positive if flat is lower)": "all 3 methods agree", "binding per atom, against lone adatoms": "the methods disagree"}, "structures_in_r²SCAN+rVV10": {"surface_cell_ang": [[10.95, -7.74], [7.3, 10.33]], "flat": {"shape": "planar", "raised_atoms": 0, "distances_between_neighbours_ang": [2.94, 2.94, 3.05], "each_atom's_nearest_in_the_slab_ang": ["W 2.66, W 2.72, W 2.89", "W 2.66, W 2.72, W 2.89", "W 2.72, W 2.72, W 2.74"], "heights_over_the_clean_slab's_highest_atom_but_H_ang": [2.12, 2.12, 2.16], "largest_move_of_a_slab_atom_but_H_ang": 0.08, "bader_charge_e": -1.51, "atoms'_Hirshfeld_moments_muB": [0.0, 0.0, 0.0], "moment_of_the_cell_muB": 0.0, "work_function_eV": 4.73, "binding_within_the_cluster_lifted_off_and_frozen_eV": 3.17, "binding_of_that_frozen_cluster_to_the_slab_eV": 9.53, "distance_to_its_periodic_image_ang": 9.6, "atoms_from_its_middle_ang": ["Au 0.20 1.73 -0.01", "Au -1.57 -0.76 -0.01", "Au 1.37 -0.97 0.02"], "nearest_slab_atoms_ang": ["W -0.93 0.65 -2.18", "W 0.98 3.25 -2.12", "W -2.74 -2.00 -2.12", "W 0.01 -2.02 -2.08", "W 1.91 0.67 -2.08", "W 2.80 -1.98 -2.09", "W -1.78 3.22 -2.10", "W -3.63 0.61 -2.10"]}, "heaped": {"shape": "planar", "raised_atoms": 1, "distances_between_neighbours_ang": [2.63, 2.63, 3.2], "each_atom's_nearest_in_the_slab_ang": ["W 2.66, W 2.70, W 2.83", "W 2.66, W 2.70, W 2.83", "W 4.41"], "heights_over_the_clean_slab's_highest_atom_but_H_ang": [2.12, 2.12, 4.2], "largest_move_of_a_slab_atom_but_H_ang": 0.07, "bader_charge_e": -1.2, "atoms'_Hirshfeld_moments_muB": [0.0, 0.0, 0.0], "moment_of_the_cell_muB": 0.0, "work_function_eV": 4.89, "binding_within_the_cluster_lifted_off_and_frozen_eV": 3.82, "binding_of_that_frozen_cluster_to_the_slab_eV": 7.66, "distance_to_its_periodic_image_ang": 10.7, "atoms_from_its_middle_ang": ["Au 1.59 -0.20 -0.70", "Au -1.59 0.18 -0.69", "Au 0.00 0.01 1.39"], "nearest_slab_atoms_ang": ["W -0.42 1.33 -2.79", "W 0.43 -1.36 -2.79", "W 2.32 1.33 -2.80", "W -2.31 -1.34 -2.80", "W -3.20 1.27 -2.76", "W 3.20 -1.29 -2.76"]}}, "lone_adatom": {"binding_against_the_free_atom_eV": {"r²SCAN+rVV10": 4.21, "RPBE": 3.18, "PBEsol": 4.12}, "in_r²SCAN+rVV10": {"each_atom's_nearest_in_the_slab_ang": ["W 2.68, W 2.68, W 2.78"], "heights_over_the_clean_slab's_highest_atom_but_H_ang": [2.1], "largest_move_of_a_slab_atom_but_H_ang": 0.05, "bader_charge_e": -0.54, "atoms'_Hirshfeld_moments_muB": [0.0], "moment_of_the_cell_muB": 0.0, "work_function_eV": 4.82}}, "free_atom's_unpaired_electrons": {"r²SCAN+rVV10": 1.0, "RPBE": 1.0, "PBEsol": 1.0}, "bulk_metal_cohesive_energy_eV": {"r²SCAN+rVV10": 3.82, "RPBE": 2.46, "PBEsol": 3.73}, "clean_slab_in_r²SCAN+rVV10": {"work_function_eV": 4.98}, "other_runs": "Those of the lone adatom, the clean slab and the other references are in this pair's record of two atoms, and each smaller cluster's in its own.", "run_times": ["search for a cluster's structures on the learned potential PET-MAD-S v1.6.0 (99 atoms): 239 s on 8 vCPUs (AMD EPYC).", "search for a cluster's structures on the learned potential PET-OMat-S v1.0.0 (99 atoms): 371 s on 8 vCPUs (AMD EPYC).", "r²SCAN+rVV10 points of a first look at a cluster (first steps chosen on PET-MAD-S v1.6.0, corrected to them), in the DFT code, 6 runs (99 atoms): 232 to 332 s each on 8 vCPUs (AMD EPYC, Intel Xeon).", "r²SCAN+rVV10 points of a first look at a cluster (first steps chosen on PET-OMat-S v1.0.0, corrected to them), in the DFT code, 8 runs (99 atoms): 214 to 296 s each on 8 vCPUs (AMD EPYC).", "r²SCAN+rVV10 points that relax a cluster (first steps chosen on PET-MAD-S v1.6.0, corrected to them), in the DFT code (99 atoms): 265 s on 8 vCPUs (AMD EPYC).", "r²SCAN+rVV10 points that relax a cluster, with the search for lower states (first steps chosen on PET-OMat-S v1.0.0, corrected to them), in the DFT code, 3 runs (99 atoms): 621 to 748 s each on 32 vCPUs (AMD EPYC).", "r²SCAN+rVV10 points that relax a cluster, with the search for lower states (first steps chosen on PET-MAD-S v1.6.0, corrected to them), in the DFT code (99 atoms): 651 s on 32 vCPUs (AMD EPYC).", "RPBE points that relax a cluster, with the search for lower states (first steps chosen on PET-MAD-S v1.6.0, corrected to them), in the DFT code (99 atoms): 344 s on 32 vCPUs (AMD EPYC).", "PBEsol points that relax a cluster, with the search for lower states (first steps chosen on PET-MAD-S v1.6.0, corrected to them), in the DFT code (99 atoms): 231 s on 32 vCPUs (AMD EPYC).", "r²SCAN+rVV10 single points of a cluster lifted off its slab, with the search for lower states, in the DFT code, 2 runs (3 atoms): 42 to 49 s each on 8 vCPUs (AMD EPYC).", "RPBE points that relax a cluster, with the search for lower states (first steps chosen on PET-OMat-S v1.0.0, corrected to them), in the DFT code (99 atoms): 282 s on 32 vCPUs (AMD EPYC).", "PBEsol points that relax a cluster, with the search for lower states (first steps chosen on PET-OMat-S v1.0.0, corrected to them), in the DFT code (99 atoms): 187 s on 32 vCPUs (AMD EPYC)."]}